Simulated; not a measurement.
{"material": "Pnma LaAsTe(101) on Fm-3m GeTe(100)", "family": "junctions of semiconductors and insulators", "design": {"substrate": "GeTe Fm-3m", "film": "LaAsTe", "fit": 1}, "method": "One abrupt interface between two stoichiometric slabs in vacuum, at 0 K, with the film strained to the substrate. Indices are on the axes of each space group's standard setting. Each crystal was relaxed beforehand in r²SCAN+rVV10 in VASP. The learned potential PET-MAD ranked its faces and endings, and with D3 chose the arrangement, and but for magnetic metals and some other magnets set the film's thinning and inner displacements and each slab's far face, which DFT holds as they are. r²SCAN+rVV10 in our DFT code (PAW, 480 eV, dipole correction) relaxed up to 6 Å on each side of the interface, and the same atoms of each slab alone, for up to three pairs of endings. The values are those of the pair with the highest work of separation less the cost of its two cuts, which is the potential's less what the bare slabs gain in DFT. Band edges are those of the unstrained bulk crystals in HSE06, plus any spin–orbit shift, lined up by the atoms' potentials in each slab's middle, and followed to the interface along any field there. The spin–orbit shifts of GeTe and LaAsTe are HSE06's own, on that build. They're how far the whole zone's edges move, against the mean potential, when the coupling is turned on.", "check_against_measurements": {"summary": "The valence offsets were compared with published measurements on 103 pairs, whatever face was measured, and the conduction offsets on 40, many of them derived from measured gaps. They were 0.91 and 0.93 eV off (root mean square). Half of the valence offsets were within 0.38 eV, but 19 missed by over 1 eV, and the worst by 3.9 eV. Sorted afterwards, those with a face that is said to be made neutral by a partly filled plane, or with a warning of a field, did no better than predicting no change, and those with a gap of over 6 eV were about 1.2 eV off. The work and the dipole are unchecked. About a fifth of the library was added after this comparison: most of its magnets, ordered alloys and semimetals, every crystal of over 24 atoms, and those with Pr, Nd or a noble gas.", "properties": {"valence offset": {"bar": "missed, with a mean error in a change of 0.92 eV, against a bar of 0.35 and 1.76 for predicting no change", "least_change_taken_as_resolved": "0.95 eV"}, "conduction offset": {"bar": "missed, with a mean error in a change of 0.70 eV, against a bar of 0.35 and 1.42 for predicting no change", "least_change_taken_as_resolved": "0.95 eV"}}}, "known_limit": "Our DFT code often warns that a k-mesh, which is shifted off Γ, lacks the crystal's symmetry. For 107 bulk crystals with that warning, the HSE06 gaps were within 0.1 eV of VASP's. Its effect on the slabs is untested.", "warnings": ["Nothing tests how far the two crystals would react in time, or whether this interface could be grown. Other faces, endings or oxygen contents can give very different values."], "caution": "Some of these results are doubtful; see the notes after them.", "substrate": {"formula": "GeTe", "space_group": "Fm-3m", "lattice_lengths_A": [5.945, 5.945, 5.945], "face": "(100)", "cells_in_the_ending": 1, "outer_planes_before_relaxing": "GeTe, GeTe at 3.0 Å", "on_the_relaxed_bare_face": "each element's outermost atom lies at a depth of 0.0 Å for Te and 0.2 Å for Ge", "hse06_gap_eV": 0.26, "r2scan_rvv10_gap_without_spin_orbit_coupling_eV": 0.12, "spin_orbit_coupling_included": true, "bare_ionisation_energy_eV": 4.27, "bare_electron_affinity_eV": 4.01}, "film": {"formula": "LaAsTe", "space_group": "Pnma", "lattice_lengths_A": [7.898, 4.183, 10.36], "face": "(101)", "cells_in_the_ending": 1, "outer_planes_before_relaxing": "LaTe, Te at 1.2 Å, LaAs at 2.0 Å, As at 2.5 Å", "on_the_relaxed_bare_face": "each element's outermost atom lies at a depth of 0.0 Å for Te, 0.5 Å for La and 2.1 Å for As", "note": "The lattice lengths are the unstrained crystal's, and the bare levels the strained film's.", "hse06_gap_eV": 0.4, "r2scan_rvv10_gap_without_spin_orbit_coupling_eV": 0.27, "spin_orbit_coupling_included": true, "bare_ionisation_energy_eV": 4.15, "bare_electron_affinity_eV": 3.74}, "fit": "1 cell of LaAsTe(101) on 3 of GeTe(100), with [010] along [011], in 53.0 Å² and 96 atoms; the film is strained by +0.5% and −3.2% in the plane and +1.4% along its normal", "values": {"valence_offset_eV": -0.04, "conduction_offset_eV": 0.1, "work_of_separation_J_per_m2": 0.52, "shortest_distance_across_A": 2.81, "interface_dipole_eV": -0.16, "alignment": "between types I and II, as the two valence edges are nearly level"}, "standard_errors": {}, "definitions": {"valence_offset_eV": "The film's valence edge less the substrate's.", "conduction_offset_eV": "The film's conduction edge less the substrate's.", "work_of_separation_J_per_m2": "The energy to part the interface into two relaxed slabs, with the film still strained.", "shortest_distance_across_A": "The shortest distance between an atom of the substrate and one of the film.", "interface_dipole_eV": "How far joining raises the film's levels against the substrate's, from where a common vacuum level puts them."}, "search": ["the learned potential PET-MAD, with D3's dispersion, relaxed 32 placings, and has a work of separation of 0.53 J/m² for this one", "GeTe ends, before relaxing and in one cell of its face, in GeTe, GeTe at 3.0 Å", "LaAsTe ends, before relaxing and in one cell of its face, in LaTe, Te at 1.2 Å, LaAs at 2.0 Å, As at 2.5 Å"], "other_endings": [], "bonding": "shortest distance across 2.81 Å (Te–Ge, the film's atom first); contacts within 1.17 times their covalent radii and 0.7 Å of both atoms' shortest: Te–Ge 1.9 per nm² at 2.81 Å, La–Te 3.8 per nm² at 3.32–3.91 Å, La–Ge 3.8 per nm² at 3.68–3.69 Å", "structure": {"cell_A": [[4.204, 0.0, 0.0], [0.0, 12.611, 0.0], [0.0, 0.0, 61.44]], "symbols": "Ge Te Ge Te Ge Te Ge Te Ge Te Ge Te Ge Te Ge Te Ge Te Ge Te Ge Te Ge Te Ge Te Ge Te Ge Te Ge Te Ge Te Ge Te Ge Te Ge Te Ge Te Ge Te Ge Te Ge Te Te La Te As La As As La As Te La Te Te La Te As La As As La As Te La Te Te La Te As La As As La As Te La Te Te La Te As La As As La As Te La Te", "substrate_atoms": 48, "positions_from_the_learned_potential_A": [[2.1, 2.27, 6.79], [0.0, 12.49, 6.62], [4.2, 0.09, 9.45], [2.1, 2.0, 9.57], [2.1, 2.1, 12.59], [0.0, 0.0, 12.59], [0.0, 0.0, 15.57], [2.1, 2.1, 15.57], [2.1, 2.1, 18.54], [0.0, 0.0, 18.54], [0.0, 0.0, 21.51], [2.1, 2.1, 21.51], [2.1, 2.19, 24.6], [0.0, 12.52, 24.58], [0.01, 0.16, 27.43], [2.1, 1.97, 27.47], [2.1, 6.47, 6.79], [0.0, 4.08, 6.62], [4.2, 4.3, 9.45], [2.1, 6.2, 9.57], [2.1, 6.31, 12.59], [0.0, 4.2, 12.59], [0.0, 4.2, 15.57], [2.1, 6.31, 15.57], [2.1, 6.31, 18.54], [0.0, 4.2, 18.54], [0.0, 4.2, 21.51], [2.1, 6.31, 21.51], [2.1, 6.47, 24.63], [0.0, 4.11, 24.67], [0.01, 4.43, 27.5], [2.1, 6.28, 27.58], [2.1, 10.68, 6.79], [0.0, 8.29, 6.62], [4.2, 8.5, 9.45], [2.1, 10.41, 9.57], [2.1, 10.51, 12.59], [0.0, 8.41, 12.59], [4.2, 8.41, 15.57], [2.1, 10.51, 15.57], [2.1, 10.51, 18.54], [4.2, 8.41, 18.54], [0.0, 8.41, 21.51], [2.1, 10.51, 21.51], [2.1, 10.61, 24.45], [4.2, 8.34, 24.44], [0.01, 8.57, 27.49], [2.11, 10.4, 27.21], [2.13, 0.29, 54.82], [0.03, 10.55, 54.27], [0.05, 7.51, 53.55], [2.14, 4.16, 52.67], [0.04, 1.7, 52.69], [2.13, 9.82, 52.15], [0.04, 11.29, 51.47], [2.15, 6.78, 51.2], [0.05, 4.27, 51.14], [2.15, 1.06, 50.3], [2.14, 10.61, 49.14], [0.04, 8.17, 49.08], [2.15, 4.89, 48.34], [0.05, 2.46, 48.28], [0.04, 12.01, 47.14], [2.15, 8.77, 46.32], [0.05, 6.32, 46.3], [2.15, 1.86, 45.84], [0.05, 3.23, 45.21], [2.15, 11.37, 44.75], [0.05, 8.92, 44.72], [2.15, 5.69, 43.9], [2.14, 2.63, 42.77], [0.04, 0.2, 42.71], [2.15, 9.53, 41.97], [0.05, 7.09, 41.91], [0.04, 4.04, 40.77], [2.15, 0.8, 39.95], [0.05, 10.96, 39.93], [2.15, 6.5, 39.47], [0.05, 7.87, 38.84], [2.15, 3.4, 38.38], [0.05, 0.94, 38.35], [2.15, 10.32, 37.54], [2.14, 7.27, 36.41], [0.04, 4.83, 36.34], [2.15, 1.55, 35.61], [0.05, 11.73, 35.54], [0.04, 8.69, 34.44], [2.14, 5.45, 33.56], [0.05, 2.97, 33.52], [2.13, 11.1, 33.08], [0.02, 12.55, 32.47], [2.13, 8.02, 32.1], [0.03, 5.58, 32.03], [2.16, 2.33, 31.21], [2.12, 11.98, 30.12], [0.02, 9.46, 30.17]], "relaxed_positions_A": [[2.1, 2.27, 6.79], [0.0, 12.49, 6.62], [4.2, 0.09, 9.45], [2.1, 2.0, 9.57], [2.1, 2.1, 12.59], [0.0, 0.0, 12.59], [0.0, 0.0, 15.57], [2.1, 2.1, 15.57], [2.1, 2.1, 18.54], [0.0, 0.0, 18.54], [0.0, 0.0, 21.51], [2.1, 2.1, 21.51], [2.11, 2.21, 24.63], [0.0, 12.61, 24.59], [0.01, 0.24, 27.33], [2.11, 2.09, 27.46], [2.1, 6.47, 6.79], [0.0, 4.08, 6.62], [4.2, 4.3, 9.45], [2.1, 6.2, 9.57], [2.1, 6.31, 12.59], [0.0, 4.2, 12.59], [0.0, 4.2, 15.57], [2.1, 6.31, 15.57], [2.1, 6.31, 18.54], [0.0, 4.2, 18.54], [0.0, 4.2, 21.51], [2.1, 6.31, 21.51], [2.11, 6.45, 24.65], [0.0, 4.21, 24.6], [0.01, 4.46, 27.38], [2.11, 6.34, 27.54], [2.1, 10.68, 6.79], [0.0, 8.29, 6.62], [4.2, 8.5, 9.45], [2.1, 10.41, 9.57], [2.1, 10.51, 12.59], [0.0, 8.41, 12.59], [4.2, 8.41, 15.57], [2.1, 10.51, 15.57], [2.1, 10.51, 18.54], [4.2, 8.41, 18.54], [0.0, 8.41, 21.51], [2.1, 10.51, 21.51], [2.11, 10.56, 24.48], [4.21, 8.4, 24.44], [0.01, 8.61, 27.5], [2.11, 10.46, 27.24], [2.12, 0.31, 54.89], [0.01, 10.57, 54.33], [0.03, 7.53, 53.61], [2.12, 4.18, 52.74], [0.02, 1.72, 52.75], [2.11, 9.84, 52.22], [0.02, 11.31, 51.54], [2.14, 6.8, 51.26], [0.03, 4.29, 51.21], [2.13, 1.08, 50.37], [2.13, 10.63, 49.21], [0.03, 8.19, 49.14], [2.13, 4.91, 48.41], [0.03, 2.48, 48.34], [0.03, 12.03, 47.21], [2.13, 8.79, 46.39], [0.03, 6.34, 46.37], [2.13, 1.88, 45.9], [0.03, 3.25, 45.27], [2.13, 11.39, 44.81], [0.03, 8.94, 44.79], [2.13, 5.71, 43.97], [2.13, 2.65, 42.84], [0.03, 0.22, 42.77], [2.13, 9.55, 42.04], [0.03, 7.11, 41.97], [0.03, 4.06, 40.84], [2.13, 0.82, 40.02], [0.03, 10.98, 40.0], [2.13, 6.52, 39.54], [0.03, 7.89, 38.91], [2.13, 3.42, 38.44], [0.03, 0.96, 38.42], [2.13, 10.34, 37.6], [2.13, 7.29, 36.47], [0.03, 4.85, 36.4], [2.13, 1.57, 35.67], [0.03, 11.75, 35.6], [0.03, 8.7, 34.53], [2.13, 5.44, 33.7], [0.03, 2.97, 33.6], [2.13, 11.14, 33.14], [0.02, 12.61, 32.49], [2.13, 8.06, 32.22], [0.03, 5.61, 32.09], [2.13, 2.27, 31.26], [2.12, 11.93, 30.21], [0.02, 9.42, 30.19]], "largest_force_eV_per_A": 0.06}, "notes_on_the_results": {"warnings": ["Spin–orbit coupling may close or invert GeTe's gap, so its edges may be out by a few tenths of an eV.", "The comparison with measurements had no search of the whole zone, and took every spin–orbit shift from r²SCAN, so it doesn't test how the edges of GeTe and LaAsTe are found here."]}, "run_times": ["structure search with the learned potential PET-MAD and D3 (96 atoms): 149 s on 16 vCPUs (AMD EPYC).", "r²SCAN+rVV10 potentials and edges of a bulk crystal in our DFT code, 2 runs (2 to 12 atoms): 3 to 10 s each on 16 vCPUs (AMD EPYC, Intel Xeon).", "HSE06 band edges of a bulk crystal in our DFT code, 2 runs (2 to 12 atoms): 5 to 24 s each on 16 vCPUs (AMD EPYC).", "r²SCAN+rVV10 relaxation of a slab in our DFT code, 3 runs (48 to 96 atoms): 72 to 454 s each on 16 vCPUs (AMD EPYC, Intel Xeon).", "r²SCAN+rVV10 single point of a slab in our DFT code, 3 runs (48 to 96 atoms): 38 to 173 s each on 16 vCPUs (AMD EPYC, Intel Xeon).", "HSE06 band edges of GeTe, at listed points and over the zone, in our DFT code (2 atoms): 10 s on 16 vCPUs (AMD EPYC).", "HSE06 band edges of GeTe over the zone, without and with spin–orbit coupling, each started from r²SCAN, in our DFT code (2 atoms): 27 s on 16 vCPUs (Intel Xeon).", "HSE06 band edges of LaAsTe, at listed points and over the zone, in our DFT code (12 atoms): 36 s on 16 vCPUs (AMD EPYC).", "HSE06 band edges of LaAsTe over the zone, without and with spin–orbit coupling, each started from r²SCAN, in our DFT code (12 atoms): 912 s on 16 vCPUs (Intel Xeon)."]}